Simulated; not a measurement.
{"formula": "Ra2MgP2", "space_group": "Cmc2_1", "property": "effective masses", "method": {"name": "r²SCAN+rVV10 without spin–orbit coupling or phonons, as the bare bands' conductivity masses, averaged over each edge's carriers at 300 K", "program": "The DFT code and BoltzTraP2 26.3.1", "known_error": "In our tests against HSE06 with spin–orbit coupling, r²SCAN's mean masses were 8% off for the electrons of 12 semiconductors and 13% off for the holes of nine, which were mostly too light."}, "notes": ["A carrier's mass is the harmonic mean over directions.", "The distance to the next band is the least at one k-point, among the states within 0.1 eV of the edge.", "Spin–orbit coupling on its heavy atoms can change the masses markedly.", "The remaining notes are on the crystal's structure and ground state.", "Nearly all the compounds of Ra from which the hull is built are copies of like elements' compounds, so a missing competing phase is likelier than usual.", "The gap in r²SCAN+rVV10 is typically 20 to 30% too narrow, by our tests."], "structure": {"cell": {"a": 4.544, "b": 17.261, "c": 8.276}, "sites": [["Ra", "4a", 0, 0.046, 0], ["Ra", "4a", 0, 0.2036, 0.3277], ["Mg", "4a", 0, 0.4081, 0.1381], ["P", "4a", 0, 0.1648, 0.7036], ["P", "4a", 0, 0.4464, 0.8093]], "relaxed_in": "r²SCAN+rVV10", "starting_structure": "a guess, made by putting other elements into another crystal's structure, with its cell estimated from like compounds, by learned potentials and a fit to DFT's volumes"}, "values": {"electron_mass_mₑ": 0.23, "electron_masses_by_direction_mₑ": {"along c": 0.19, "along b": 0.23, "along a": 0.29}, "electron_density_of_states_mass_mₑ": 0.22, "effective_density_of_conduction_states_at_300_K_per_cm3": 2.5e+18, "conduction_bottom_at": "Γ", "distance_to_the_next_conduction_band_eV": 0.49, "hole_mass_mₑ": 0.75, "hole_masses_by_direction_mₑ": {"along a": 0.36, "along c": 1.6, "along b": 1.7}, "hole_density_of_states_mass_mₑ": 0.86, "effective_density_of_valence_states_at_300_K_per_cm3": 2e+19, "valence_top_at": "Γ", "distance_to_the_next_valence_band_eV": 0.15}, "ground_state": {"method": "r²SCAN+rVV10", "program": "dft", "energy_above_hull_meV_per_atom": 17, "magnetic_order": "none"}, "run_times": {"this_property": ["r²SCAN+rVV10 single point with band energies (10 atoms, 45 k-points, bands at 37 k-points): 69 s on 4 vCPUs (Intel Xeon).", "r²SCAN+rVV10 single point with band energies, 5 runs (10 atoms, 45 k-points): from 32 s (bands at 137 k-points) to 62 s (bands at 320 k-points) on 16 vCPUs, summing to 4.2 min.", "BoltzTraP2, band interpolation and Boltzmann transport (10 atoms, 4 bands, 449 irreducible k-points): 10 s on 4 vCPUs (Intel Xeon).", "Together these used 72 vCPU-minutes."]}}